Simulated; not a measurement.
{"formula": "TiAu9", "space_group": "C2/m", "property": "Bader charges", "method": {"name": "r²SCAN, with Bader's analysis of the density", "program": "our DFT code", "known_error": "In our tests on over 100 crystals, our DFT code's and VASP's mean charges of an element differed by 0.01 e in the median, and by about 0.3 e at most, in perchlorates, where our DFT code's match a calculation with all the electrons."}, "notes": ["Sites are numbered by element in the order of the structure's list, and are given only where an element's atoms differ by 0.05 e or more.", "A Bader charge is not an oxidation state: in a salt it's usually smaller, and in an alloy it also counts how the atoms share the space.", "Our own script averages the atoms' charges, and gives any maximum of the density on a bond between two like atoms of a non-metal or metalloid to those atoms.", "Electrons between the atoms, as in an electride, count as an atom's unless the density has a maximum there.", "The values leave out spin–orbit coupling."], "structure": {"cell": {"a": 9.142, "b": 4.068, "c": 9.31, "beta": 91.63}, "sites": [["Ti", "2a", 0, 0, 0], ["Au", "2d", 0, 0.5, 0.5], ["Au", "4i", 0.1022, 0, 0.2935], ["Au", "4i", 0.2, 0, 0.5998], ["Au", "4i", 0.2977, 0, 0.9061], ["Au", "4i", 0.4095, 0, 0.1944]], "relaxed_in": "r²SCAN", "starting_structure": "a guess, made by putting other elements into another crystal's structure, and relaxing or resizing it with learned potentials"}, "values": {"mean_charges_e": {"Ti": 1.62, "Au": -0.18}, "charges_of_unlike_sites_e": {"Au1": -0.02, "Au2": -0.14, "Au3": -0.03, "Au4": -0.37, "Au5": -0.26}, "mean_basin_volumes_Å3": {"Ti": 10.0, "Au": 18.1}}, "ground_state": {"method": "r²SCAN", "program": "our DFT code", "energy_above_hull_meV_per_atom": 19, "magnetic_order": "none"}, "run_times": {"this_property": ["Our DFT code, r²SCAN single point with Bader charges (10 atoms, 576 k-points): 18 s on 16 vCPUs (AMD EPYC)."]}}